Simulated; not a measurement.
{"material": "Pm-3m ScPt(111) on R-3c Al₂O₃(0001)", "family": "metals on semiconductors and insulators", "design": {"substrate": "Al2O3", "film": "ScPt", "fit": 1}, "method": "One abrupt interface between two stoichiometric slabs in vacuum, at 0 K, with the film strained to the substrate. Each crystal was relaxed beforehand in r²SCAN+rVV10 in VASP. The learned potential PET-MAD ranked its faces and endings, and with D3 chose the arrangement, and but for a ferromagnet set the film's thinning and inner displacements and each slab's far face, which DFT holds as they are. r²SCAN+rVV10 in our DFT code (PAW, 480 eV, dipole correction) relaxed up to 6 Å on each side of the interface, and the same atoms of each slab alone, for up to three pairs of endings. The values are those of the pair with the highest work of separation less what its two cuts cost in the potential. Band edges are those of the unstrained bulk crystals in HSE06, plus any spin–orbit shift from r²SCAN in VASP, lined up by the atoms' potentials in each slab's middle, and followed to the interface along any field there.", "check_against_measurements": {"summary": "The barriers were compared with published measurements on 249 pairs, whatever face was measured and with a pair's two barriers related by its measured gap, and were 0.45 eV off for electrons and 0.53 for holes (root mean square), with the largest misses on wide gaps. Their differences between two substrates under one metal beat predicting none, though for electrons only narrowly without the gaps of over 5 eV, but those between two metals on one substrate didn't: they were 0.44 eV off against 0.38, though 70% of those measured at 0.2 eV or more had the right sign. The works were compared with those of 62 pairs, mostly from liquid drops on ceramics or glass and then raised by 28% (the median by which the solid metals' calculated surface energies exceed their liquids' measured surface tensions), and were 0.76 J/m² too high on average, most of all on nitrides, SiC and diamond, and their differences were worse than predicting none (1.04 against 0.54 J/m²). The dipole is unchecked. Where two metals' barriers were calculated to differ by 0.65 eV or more, the measured difference was typically a third of that, so a ranking of metals is the calculation's, and may not hold in real contacts. The 25 electron barriers that were calculated at 0.6 eV or less, with 1.5 eV or more for holes, were 0.5 eV too low on average. About a fifth of the library was added after this comparison: most of its magnets, ordered alloys and semimetals, every crystal of over 24 atoms, and those with Pr, Nd or a noble gas. Eleven electron barriers with those metals, seven of them Cr's, were then 0.77 eV off, or 0.43 without Cr on BN, which was 2.2 eV too low. Three more were stopped unfinished.", "properties": {"electron barrier": {"bar": "missed, with an error in a change of substrate of 0.63 eV, against a bar of 0.40 and 1.31 for predicting no change", "least_change_taken_as_resolved": "0.65 eV"}, "hole barrier": {"bar": "missed, with an error in a change of substrate of 0.80 eV, against a bar of 0.40 and 1.71 for predicting no change", "least_change_taken_as_resolved": "0.8 eV"}}, "failed": {"a barrier's change between two metals on one substrate": "an error of 0.44 eV, against a bar of 0.40 and 0.38 for predicting no change", "work of separation": "an error in a change of 1.04 J/m², against a bar of 0.45 and 0.54 for predicting no change"}}, "known_limit": "Against measurements of liquid metals on crystals with a gap, this method's works of separation did worse than predicting no change. They are those of ideal, clean faces, and can be many times the measured ones, above all on diamond, SiC and nitrides. Where a line on other endings gives only their values, their warnings weren't printed. Such an ending may have a field, charge in its bands, next to no gap or rearranged atoms, as about half of those in a test of junctions did. Our DFT code often warns that a k-mesh, which is shifted off Γ, lacks the crystal's symmetry. For 107 bulk crystals with that warning, the HSE06 gaps were within 0.1 eV of VASP's. Its effect on the slabs is untested.", "warnings": ["Nothing tests whether the two crystals would react, or whether this interface could be grown. Other faces, endings or oxygen contents can give very different values."], "substrate": {"formula": "Al2O3", "space_group": "R-3c", "lattice_lengths_A": [4.749, 4.749, 12.952], "face": "(0001)", "cells_in_the_ending": 1, "outer_planes_before_relaxing": "Al, O₃ at 0.8 Å, Al at 1.7 Å, Al at 2.2 Å", "hse06_gap_eV": 8.2, "spin_orbit_coupling_included": false, "bare_ionisation_energy_eV": 7.6, "bare_electron_affinity_eV": -0.6}, "film": {"formula": "ScPt", "space_group": "Pm-3m", "lattice_lengths_A": [3.282, 3.282, 3.282], "face": "(111)", "cells_in_the_ending": 1, "outer_planes_before_relaxing": "Sc, Pt at 0.9 Å, Sc at 1.9 Å, Pt at 2.8 Å", "bare_work_function_eV": 2.8}, "fit": "1 cell of ScPt(111) on 1 of Al₂O₃(0001), with [1-10] along [1-210], in 19.5 Å² and 54 atoms; the film is strained by +2.3% and +2.3% in the plane and −1.7% along its normal", "values": {"electron_barrier_eV": 3.49, "hole_barrier_eV": 4.7, "work_of_separation_J_per_m2": 3.38, "shortest_distance_across_A": 2.3, "interface_dipole_eV": -0.09}, "standard_errors": {}, "definitions": {"electron_barrier_eV": "The substrate's conduction edge less the Fermi level.", "hole_barrier_eV": "The Fermi level less the substrate's valence edge.", "work_of_separation_J_per_m2": "The energy to part the interface into two relaxed slabs, with the film still strained.", "shortest_distance_across_A": "The shortest distance between an atom of the substrate and one of the film.", "interface_dipole_eV": "How far joining raises the film's levels against the substrate's, from where a common vacuum level puts them."}, "search": ["the learned potential PET-MAD, with D3's dispersion, relaxed 32 placings of 2 pairs of endings, and has a work of separation of 3.42 J/m² for this one", "Al₂O₃ ends, before relaxing and in one cell of its face, in Al, O₃ at 0.8 Å, Al at 1.7 Å, Al at 2.2 Å", "ScPt ends, before relaxing and in one cell of its face, in Sc, Pt at 0.9 Å, Sc at 1.9 Å, Pt at 2.8 Å"], "other_endings": ["in the same DFT with ScPt ending in Pt, Sc at 0.9 Å, Pt at 1.9 Å, Sc at 2.8 Å, which ranks 0.58 J/m² behind: electron barrier 3.42 eV, hole barrier 4.78 eV, dipole +1.51 eV and work of separation 2.80 J/m²"], "bonding": "shortest distance across 2.30 Å (Sc–O, the film's atom first); contacts within 1.17 times their covalent radii and 0.7 Å of both atoms' shortest: Sc–O 15.4 per nm² at 2.30–2.31 Å, Pt–Al 5.1 per nm² at 2.38 Å, Sc–Al 15.4 per nm² at 2.97–2.98 Å", "structure": {"cell_A": [[4.749, 0.0, 0.0], [-2.375, 4.113, 0.0], [0.0, 0.0, 43.2]], "symbols": "Al O O O Al Al O O O Al Al O O O Al Al O O O Al Al O O O Al Al O O O Al Al O O O Al Al O O O Al Pt Sc Pt Sc Pt Sc Pt Sc Pt Sc Pt Sc Pt Sc", "substrate_atoms": 40, "positions_from_the_learned_potential_A": [[0.0, 2.74, 7.14], [0.8, 1.27, 7.33], [3.25, 0.06, 7.33], [3.07, 2.78, 7.33], [2.37, 1.37, 8.21], [2.37, 4.11, 8.48], [1.64, 0.09, 9.48], [3.85, 1.37, 9.48], [1.63, 2.65, 9.48], [0.0, 2.74, 10.35], [2.37, 1.37, 10.81], [0.73, 4.0, 11.65], [-1.45, 2.74, 11.65], [0.73, 1.48, 11.65], [2.37, 4.11, 12.49], [0.0, 2.74, 12.97], [1.65, 2.85, 13.81], [-0.92, 4.11, 13.81], [4.02, 1.26, 13.81], [2.37, 1.37, 14.65], [0.0, 0.0, 15.13], [3.1, 2.63, 15.97], [0.92, 1.37, 15.97], [3.1, 0.11, 15.97], [-0.0, 2.74, 16.81], [2.37, 1.37, 17.29], [-0.73, 1.48, 18.13], [1.45, 2.74, 18.13], [-0.73, 4.0, 18.13], [4.75, 0.0, 18.95], [0.0, 2.74, 19.44], [0.73, 1.27, 20.3], [0.91, 4.11, 20.3], [-1.64, 2.85, 20.3], [2.38, 1.37, 21.18], [0.0, 0.0, 21.57], [1.61, 0.12, 22.45], [3.84, 1.33, 22.45], [1.68, 2.66, 22.45], [0.0, 2.74, 23.06], [0.02, 2.72, 36.06], [2.39, 1.35, 35.6], [-2.36, 4.09, 34.47], [0.02, 2.72, 33.61], [2.39, 1.35, 32.78], [-2.36, 4.09, 31.77], [0.02, 2.72, 30.86], [2.4, 1.35, 29.93], [-2.35, 4.09, 28.91], [0.02, 2.72, 28.16], [2.38, 1.36, 27.09], [2.38, 4.11, 26.2], [-0.0, 2.74, 25.46], [2.38, 1.37, 24.21]], "relaxed_positions_A": [[0.0, 2.74, 7.14], [0.8, 1.27, 7.33], [3.25, 0.06, 7.33], [3.07, 2.78, 7.33], [2.37, 1.37, 8.21], [2.37, 4.11, 8.48], [1.64, 0.09, 9.48], [3.85, 1.37, 9.48], [1.63, 2.65, 9.48], [0.0, 2.74, 10.35], [2.37, 1.37, 10.81], [0.73, 4.0, 11.65], [-1.45, 2.74, 11.65], [0.73, 1.48, 11.65], [2.37, 4.11, 12.49], [0.0, 2.74, 12.97], [1.65, 2.85, 13.81], [-0.92, 4.11, 13.81], [4.02, 1.26, 13.81], [2.37, 1.37, 14.65], [0.0, 0.0, 15.13], [3.1, 2.63, 15.97], [0.92, 1.37, 15.97], [3.1, 0.11, 15.97], [0.0, 2.74, 16.81], [2.37, 1.37, 17.29], [-0.73, 1.48, 18.13], [1.45, 2.74, 18.13], [-0.73, 4.0, 18.13], [4.75, 0.0, 18.97], [-0.0, 2.74, 19.45], [0.73, 1.27, 20.3], [0.91, 4.12, 20.3], [-1.65, 2.85, 20.3], [2.37, 1.37, 21.2], [-0.0, 0.0, 21.59], [1.61, 0.12, 22.45], [3.84, 1.34, 22.45], [1.67, 2.66, 22.46], [-0.01, 2.75, 23.09], [0.14, 2.64, 36.09], [2.51, 1.27, 35.62], [-2.24, 4.01, 34.49], [0.14, 2.64, 33.63], [2.51, 1.28, 32.8], [-2.24, 4.02, 31.8], [0.14, 2.65, 30.88], [2.52, 1.28, 29.95], [-2.28, 4.05, 28.97], [0.09, 2.68, 28.18], [2.41, 1.35, 27.09], [2.39, 4.1, 26.23], [-0.0, 2.74, 25.47], [2.37, 1.37, 24.23]], "largest_force_eV_per_A": 0.074}, "run_times": ["structure search with the learned potential PET-MAD and D3 (54 atoms): 162 s on 16 vCPUs (AMD EPYC).", "r²SCAN+rVV10 potentials and edges of a bulk crystal in our DFT code (10 atoms): 8 s on 16 vCPUs (AMD EPYC).", "HSE06 band edges of a bulk crystal in our DFT code (10 atoms): 20 s on 16 vCPUs (Intel Xeon).", "r²SCAN+rVV10 relaxation of a slab in our DFT code, 5 runs (14 to 54 atoms): 20 to 96 s each on 16 vCPUs (AMD EPYC).", "r²SCAN+rVV10 single point of a slab in our DFT code, 5 runs (14 to 54 atoms): 17 to 66 s each on 16 vCPUs (AMD EPYC)."]}